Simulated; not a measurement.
{"formula": "Al3AsTe3", "space_group": "Cm", "property": "lattice thermal conductivity", "of": {"temperature_K": 600}, "method": {"name": "the phonons' Boltzmann equation with three-phonon, four-phonon and isotope scattering, and wave-like tunnelling between branches, on forces from r²SCAN+rVV10", "program": "The DFT code, phono3py 4.13 and FourPhonon 1.3, with our own scripts for the force constants", "known_error": "In our test of r²SCAN near 300 K on 44 crystals that are bonded in three dimensions, it lay typically 13% above single crystals' measured values and 50% above polycrystals', and one in ten was off by a factor of 2."}, "notes": ["The crystal is taken as perfectly ordered, and any mixing of its elements on one kind of site, as in a solid solution, would usually lower the conductivity, and greatly if their masses differ widely.", "The conductivity is a mean over directions, for the perfect lattice as it is at 0 K, whether or not that survives to this temperature.", "The force constants were fitted to the forces in 206 randomly displaced supercells, with Born charges found by perturbation theory with r²SCAN.", "The strongest bonds set the cubic forces' share, which says little of a loosely held atom.", "The carriers' medians are weighted by the heat that each mode carries, and that of the free path needn't be the product of the other two. These medians follow whichever modes still carry the heat, so more scattering can raise them.", "The carriers' speed along a direction is only its part that way, and the figures that name no direction are of the mean.", "Branches are counted from the lowest at each wavevector.", "The phonons' mesh has 1,530 wavevectors, and a listed mode's share of the heat is that of all its equivalent wavevectors together. The modes nearest Γ also stand for the longer waves that the mesh misses, so their shares, and those of the lowest frequencies, depend on the mesh. The four-phonon rates are sampled at random, so the lifetime and share of a mode that is scattered mostly that way can be far off.", "Tunnelling between branches is in the conductivity, and is left out of the shares of the heat and of the medians.", "The grains' walls are taken to scatter every phonon. The values by axis within one grain include tunnelling.", "An element's sites are numbered in the order in which the structure lists them.", "Wavevectors q are in the reciprocal axes of the conventional cell.", "The values leave out spin–orbit coupling.", "The remaining notes are on the crystal's structure and ground state.", "Without spin–orbit coupling, a narrow gap in r²SCAN+rVV10 of a compound of Sb, Te, Hg or Tl can be too wide as well as too narrow."], "values": {"conductivity_W_per_m_K": 3.5, "conductivity_by_axis_W_per_m_K": {"a": 2.5, "b": 5.4, "c": 2.7}, "principal_conductivities_W_per_m_K": [2.3, 2.9, 5.4], "isotopically_pure_conductivity_W_per_m_K": 3.6, "conductivity_in_100_nm_grains_W_per_m_K": 2.7, "conductivity_by_axis_within_one_100_nm_grain_W_per_m_K": {"a": 1.8, "b": 4.3, "c": 2.0}, "frequency_below_which_heat_is_carried_in_100_nm_grains_cm-1": {"50%": 59, "90%": 105}, "percent_of_heat_by_the_lowest_three_branches_in_100_nm_grains": 52, "lattice_thermal_diffusivity_mm2_per_s": 2.5, "isochoric_heat_capacity_MJ_per_m3_K": 1.41, "heat_carriers": {"median_free_path_nm": 20, "median_speed_km_per_s": 1.7, "median_lifetime_ps": 12, "percent_of_heat_capacity_that_carries_half_the_heat": 3.6}, "heat_carriers_along_the_best_direction": {"median_speed_km_per_s": 1.4, "median_lifetime_ps": 10, "percent_of_heat_capacity_that_carries_half_the_heat": 3.6}, "heat_carriers_along_the_worst_direction": {"median_speed_km_per_s": 1.2, "median_lifetime_ps": 16, "percent_of_heat_capacity_that_carries_half_the_heat": 0.82}, "frequency_below_which_heat_is_carried_cm-1": {"50%": 51, "90%": 97}, "percent_of_heat_by_frequency_cm-1": {"0 to 20": 11, "20 to 40": 25, "40 to 60": 25, "60 to 80": 18, "80 to 100": 12, "100 to 120": 4, "120 to 140": 1, "over 140": 4}, "percent_of_heat_by_branch": {"1": 22, "2": 24, "3": 14, "4": 9, "5": 6, "6": 7, "7 to 21": 18}, "modes_that_carry_the_most_heat": [{"branch": 3, "at": "q = (1/5, 0, 0)", "equivalent_wavevectors": 2, "frequency_cm-1": 22, "speed_km_per_s": 4.4, "lifetime_ps": 37, "percent_of_heat": 1.1}, {"branch": 3, "at": "q = (0, 0, 1/9)", "equivalent_wavevectors": 2, "frequency_cm-1": 22, "speed_km_per_s": 4.2, "lifetime_ps": 37, "percent_of_heat": 1.0}, {"branch": 1, "at": "q = (1/5, 1/17, 0)", "equivalent_wavevectors": 4, "frequency_cm-1": 15, "speed_km_per_s": 2.5, "lifetime_ps": 63, "percent_of_heat": 1.0}, {"branch": 3, "at": "q = (0, 1/17, 0)", "equivalent_wavevectors": 2, "frequency_cm-1": 21, "speed_km_per_s": 4.2, "lifetime_ps": 38, "percent_of_heat": 0.9}, {"branch": 2, "at": "q = (0, 1/17, 1/9)", "equivalent_wavevectors": 4, "frequency_cm-1": 19, "speed_km_per_s": 2.9, "lifetime_ps": 43, "percent_of_heat": 0.9}, {"branch": 2, "at": "q = (0, 1/17, 0)", "equivalent_wavevectors": 2, "frequency_cm-1": 13, "speed_km_per_s": 2.7, "lifetime_ps": 86, "percent_of_heat": 0.9}, {"branch": 2, "at": "q = (1/5, 1/17, 0)", "equivalent_wavevectors": 4, "frequency_cm-1": 20, "speed_km_per_s": 2.8, "lifetime_ps": 43, "percent_of_heat": 0.9}, {"branch": 1, "at": "q = (0, 0, 1/9)", "equivalent_wavevectors": 2, "frequency_cm-1": 12, "speed_km_per_s": 2.3, "lifetime_ps": 99, "percent_of_heat": 0.9}], "heat_capacity_weighted_anharmonic_linewidth_percent_of_frequency": 1.4, "cubic_forces_at_classical_thermal_displacements_percent_of_harmonic": 24, "four_phonon_percent_of_heat_carrying_phonons_scattering": 21, "tunnelling_percent_of_conductivity": 2}, "structure": {"cell": {"a": 13.712, "b": 4.106, "c": 7.215, "beta": 99.01}, "sites": [["Al", "2a", 0, 0, 0], ["Al", "2a", 0.2459, 0, 0.7811], ["Al", "2a", 0.4973, 0, 0.5325], ["As", "2a", 0.4299, 0, 0.8302], ["Te", "2a", 0.1869, 0, 0.0964], ["Te", "2a", 0.6904, 0, 0.554], ["Te", "2a", 0.9228, 0, 0.3243]], "relaxed_in": "r²SCAN+rVV10", "starting_structure": "a guess, made by putting other elements into a known structure and scaling its cell"}, "ground_state": {"method": "r²SCAN+rVV10", "program": "dft", "energy_above_hull_meV_per_atom": 23, "magnetic_order": "none"}, "notes_on_the_results": {"notes": ["The direction of the lowest principal value lies 30° from the normal to b and c.", "The conductivity would be 33% higher without four-phonon scattering, and 5% lower in the relaxation-time approximation.", "Our own correction for the longest sound waves, which phono3py's mesh samples poorly, gives 7% of the conductivity.", "By the fitted force constants, the lowest optical mode at Γ is 39 cm⁻¹, moving the atoms mostly along b, with 85% of its kinetic energy on Te (69% on Te1 and 15% on Te3); and the lowest mode of the waves that double the cell, at the zone-boundary point q = (1, 0, 0), is 31 cm⁻¹, moving the atoms mostly along b, with 98% of its kinetic energy on Te (91% on Te1). Under 40 cm⁻¹ the fit can be off by tens of cm⁻¹, and can hide a weak instability. A mode can be low because its atoms are heavy, so these shares needn't show which atom is held most loosely.", "A separate calculation of its harmonic spectrum, by frozen waves, found no imaginary mode at its own wavevectors.", "The remaining notes are on the crystal's structure and ground state.", "Another structure of this formula, one built by analogy in space group Pmn2_1, lies 7 meV per atom below the crystal."]}, "run_times": {"this_property": ["Drawing of randomly displaced supercells: 2 s on 4 vCPUs (Intel Xeon).", "r²SCAN+rVV10 single point, 128 runs: from 5 s (35 atoms, 2×2×2 k-mesh) to 24 s (35 atoms, 3×3×3 k-mesh) on 16 vCPUs (AMD EPYC), summing to 21 min.", "r²SCAN+rVV10 single point, 82 runs: from 8 s (21 atoms, 2×2×2 k-mesh) to 30 s (28 atoms, 2×2×2 k-mesh) on 4 vCPUs (AMD EPYC), summing to 23 min.", "r²SCAN DFPT permittivity and Born charges with their ground state (7 atoms, 128 k-points, 784-point k-mesh for the density and further k-points of its own for the field's response): 88 s on 16 vCPUs (AMD EPYC).", "phono3py and FourPhonon, phonon Boltzmann transport with three-phonon scattering and randomly sampled four-phonon processes, after a fit of force constants to given forces (7 atoms, 1,530 three-phonon q-points): 7.2 min on 16 vCPUs (AMD EPYC).", "Together these used 9.6 vCPU-hours."]}}